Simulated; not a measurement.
{"reaction": "MoH(O)2Cl + BH3 → MoH2(O)2 + BH2Cl", "what": "Exchange of ligands in the gas: Cl on Mo changes places with H on the B of BH3.", "about": "One reaction of two uncharged molecules in the gas. The first is a precursor for atomic layer or chemical vapour deposition, a fragment of one or the product of its earlier exchanges, and the other a co-reactant, etchant, by-product or radical that it may meet. Such reactions run where doses overlap, and are only analogues of those on a surface. The reaction was listed by rule, so the same pair may react faster in another way, and its molecules may never have been made. Each is taken as a monomer, though some, such as BH3 and many of Al's, dimerise. Formulas show which atoms are joined, and no multiple bonds.", "method": {"program": "PySCF 2.15.1, in Gaussian basis sets with density fitting. Elements beyond Kr have scalar-relativistic core potentials, and lighter ones no relativity.", "search": "The learned potential OrbMol-v2 searched each molecule's shapes, conformers and spins. It sought the path from random guesses with the bonds half made, and by drawing the free molecules together, and followed each saddle down on both sides. Isomers of one complex are taken to interconvert freely.", "structures": "The lowest few forms of each molecule and the lowest path's saddles were relaxed in ωB97X-D3(BJ), in def2-TZVP with def2-SVP on C and H. So were that path's intermediates, and the reactants' complex and the deepest one where the potential binds them by over 34 kJ/mol, in one whole spin. That functional also gave the harmonic vibrations (by finite differences), the dipoles, the Mayer bond orders and the Hirshfeld charges, whose free atoms are spherical, spin-restricted Hartree–Fock ones.", "energies": "Single points on those structures in def2-TZVPD, with no counterpoise correction. ωB97M-V is the main method, and each molecule has the spin that is lowest in it. Open shells are unrestricted, and so is a singlet saddle, pair's complex or molecule with a partly filled d shell, where ωB97X-D3(BJ) finds that lower. Those states were tested for stability only in that functional, from which the others start. The d⁰ molecules of Cr, Ru and Os were tested too, unless a doubt says otherwise, but are taken as open shells only where all four functionals prefer that by 8 kJ/mol or more, since exact exchange favours it. Other singlet molecules are restricted and untested. r²SCAN has no exact exchange, and usually puts barriers too low. Spin–orbit coupling is left out, but for the levels of free O, OH and halogen atoms, which are from separate first-order PBE0 runs in our DFT code.", "CCSD(T)": "On restricted Hartree–Fock orbitals with a frozen core, in def2-TZVPP, plus MP2's change on going to def2-QZVPP. It isn't extrapolated to a complete basis. Transition metals' outer s and p shells, and the d shells of Ga to Br and In to I, are correlated in these valence bases with no counterpoise correction, which overbinds their saddles and complexes (by up to 26 kJ/mol, or 39%, in a few tests in MP2).", "thermal_terms": "Ideal gases at 1 bar, of rigid rotors with unscaled harmonic vibrations, each in one conformer. The entropy of modes under about 100 cm⁻¹ is damped by Grimme's formula. All the methods share these terms.", "rates": "Transition-state theory from the free reactants over each saddle, with Eckart's tunnelling. That is in series with their meeting, as hard spheres 5 Å across, and with the products' parting, by detailed balance with such a meeting (or for a single product, with its falling apart at kT/h). They're forward rates, in the limit of high pressure, with any complex in a steady state. An error of 10 kJ/mol changes one eightfold at 300 °C. The shared entropies' error can be tenfold too, and isn't in the spread."}, "known_errors": ["Against measurements on small molecules, ωB97M-V missed three of our five marks. Its reaction enthalpies are off by 7 kJ/mol on average (8%) in 27 cases with no transition metal, which passed, and by 20 (24%) in 14 with one, which missed. Its 16 rates of abstraction are off threefold on average, which passed. Its 12 other rates are off twentyfold, and their changes between like cases by 106%, which missed. The worst are its only two of transition metals: Ti(NMe2)4 with NH3 is ten million times too slow, for no known reason, and Fe(CO)4 with H2, which changes spin, 20,000 times too fast. Its 20 activation energies are off by 7 kJ/mol (42%), which missed. In that order CCSD(T), which lacks that Ti case, is off by 6%, 16%, elevenfold, eightfold and 21%. Four more cases have no calculated rate. Nearly all the rates are of silanes and germanes, and none is of Mo, W, Ru, Rh or Ir, nor of an exchange between centres, a silylation, an addition to an oxo or a transfer of O.", "In 47 random cases with a rate, most of them small, a separate search from other random starts gave one over ten times higher in 1 (2%), by 300,000 times, and over ten times lower in 2.", "DFT refines only the potential's lowest saddle for a stage, unless that fails. "], "molecules": {"MoH(O)2Cl": {"spin": "singlet", "reacting_bonds": ["Mo–Cl 2.24 Å, order 1.00"], "charges_e": ["Mo +0.86"], "dipole_D": 1.49, "symmetry_number": 1}, "BH3": {"spin": "singlet", "reacting_bonds": ["B–H 1.20 Å, order 0.98"], "charges_e": ["B +0.18"], "dipole_D": 0.0, "symmetry_number": 6}, "MoH2(O)2": {"spin": "singlet", "reacting_bonds": ["Mo–H 1.72 Å, order 0.94"], "charges_e": ["Mo +0.86"], "dipole_D": 2.39, "symmetry_number": 2}, "BH2Cl": {"spin": "singlet", "reacting_bonds": ["B–Cl 1.74 Å, order 1.32"], "charges_e": ["B +0.17"], "dipole_D": 0.64, "symmetry_number": 2}}, "reaction_enthalpy_at_298_K_kJ_mol": {"ωB97M-V": 47.2, "PW6B95-D3(BJ)": 51.1, "PBE0-D3(BJ)": 50.0, "r²SCAN-D4": 56.2, "CCSD(T)": 56.7, "range": "9.5 kJ/mol, 18% of their mean size", "signs": "agree"}, "of_which_zero_point_kJ_mol": 0.9, "reaction_entropy_at_298_K_J_mol_K": 6.3, "ωB97M-V_reaction_free_energy_at_1_bar_kJ_mol": {"100 °C": 44.8, "200 °C": 44.3, "300 °C": 43.9, "400 °C": 43.5}, "paths": [{"whole_spin": "singlet", "tries": 64, "path": "The lowest found. A lower one may exist.", "stages": [{"no_barrier": "On the potential the free reactants can fall together into an intermediate with both the old and the new bonds with no barrier. ωB97X-D3(BJ) single points at 20 places on that approach, from +1 to -94 kJ/mol over those molecules in their lowest spins, show none over 4 kJ/mol, though one between two of them wouldn't show, and that functional and basis tend to bind more than ωB97M-V does."}, {"no_barrier": "On the potential the free products can fall together into an intermediate with both the old and the new bonds with no barrier. ωB97X-D3(BJ) single points at 21 places on that approach, from +2 to -160 kJ/mol over those molecules in their lowest spins, show none over 4 kJ/mol, though one between two of them wouldn't show, and that functional and basis tend to bind more than ωB97M-V does."}], "lowest_complexes_found": [{"what": "an intermediate that of the reacting bonds has only the old Mo–Cl and the new Mo–H, off the path that was found", "enthalpy_over_the_free_reactants_at_298_K_kJ_mol": {"ωB97M-V": -157.8, "PW6B95-D3(BJ)": -154.4, "PBE0-D3(BJ)": -157.6, "r²SCAN-D4": -144.6, "range": "13.2 kJ/mol, 9% of their mean size", "signs": "agree"}, "entropy_at_298_K_J_mol_K": -131.7, "parting": ["Mo–Cl 2.28 Å, order 1.01", "B–H 3.13 Å, order 0.00"], "forming": ["Mo–H 1.66 Å, order 0.90", "B–Cl 4.65 Å, order 0.00"], "other_bonds_between_the_two": ["O–B 1.35 Å, order 1.15"], "charge_on_the_first_reactants_atoms_e": -0.06}, {"what": "the reactants' complex", "enthalpy_over_the_free_reactants_at_298_K_kJ_mol": {"ωB97M-V": -138.1, "PW6B95-D3(BJ)": -148.2, "PBE0-D3(BJ)": -156.2, "r²SCAN-D4": -149.4, "range": "18.1 kJ/mol, 12% of their mean size", "signs": "agree"}, "entropy_at_298_K_J_mol_K": -151.2, "parting": ["Mo–Cl 2.25 Å, order 1.03", "B–H 1.52 Å, order 0.28"], "forming": ["Mo–H 1.75 Å, order 0.66", "B–Cl 4.17 Å, order 0.00"], "other_bonds_between_the_two": ["Mo–B 2.40 Å, order 0.26", "O–B 1.43 Å, order 0.95"], "charge_on_the_first_reactants_atoms_e": 0.07}, {"what": "an intermediate with both the old and the new bonds", "enthalpy_over_the_free_reactants_at_298_K_kJ_mol": {"ωB97M-V": -70.6, "PW6B95-D3(BJ)": -77.7, "PBE0-D3(BJ)": -85.6, "r²SCAN-D4": -77.6, "range": "15.0 kJ/mol, 19% of their mean size", "signs": "agree"}, "entropy_at_298_K_J_mol_K": -145.3, "parting": ["Mo–Cl 2.45 Å, order 0.59", "B–H 1.30 Å, order 0.54"], "forming": ["Mo–H 1.86 Å, order 0.40", "B–Cl 1.90 Å, order 0.78"], "other_bonds_between_the_two": ["Mo–B 2.62 Å, order 0.23"], "charge_on_the_first_reactants_atoms_e": 0.15}]}], "rates": {"no_saddle": "The methods enter only by the reaction's free energy, so their agreement says nothing of the rate's error.", "°C": [100, 200, 300, 400], "log10_rate_constant_cm3_per_molecule_and_s": {"ωB97M-V": [-15.7, -14.3, -13.3, -12.7], "PW6B95-D3(BJ)": [-16.3, -14.7, -13.7, -13.0], "PBE0-D3(BJ)": [-16.1, -14.6, -13.6, -12.9], "r²SCAN-D4": [-17.0, -15.3, -14.2, -13.4], "CCSD(T)": [-17.0, -15.3, -14.2, -13.4], "range": [1.3, 1.0, 0.9, 0.7]}, "ωB97M-V_log10_chance_per_collision": [-6.5, -5.1, -4.2, -3.6], "ωB97M-V_limited_at_300_°C_by": "the products' parting, so this is only a ceiling, and the need to line up can make the real rate far lower"}, "doubts": ["Some of these results are doubtful; see the notes after them."], "notes_on_the_results": {"doubts": ["At 100 °C and 1 bar a complex's free energy in ωB97M-V is 108 kJ/mol under both the free reactants' and the products'. So once collisions have cooled it the pair can be held there, and the products may come far more slowly than this rate, which counts only free reactants."]}, "run_times": ["search over shapes, conformers and spins, with the learned potential OrbMol-v2, 4 runs (4 to 5 atoms): 12 to 18 s each on 4 vCPUs (AMD EPYC, Intel Xeon).", "ωB97X-D3(BJ) relaxations and vibrations, and single points in four functionals, in PySCF (5 atoms): 83 s on 8 vCPUs (AMD EPYC).", "ωB97X-D3(BJ) relaxations and vibrations, and single points in four functionals, in PySCF, 3 runs (4 to 5 atoms): 14 to 118 s each on 4 vCPUs (AMD EPYC).", "search for a reaction's path, with the learned potential OrbMol-v2 (9 atoms): 203 s on 16 vCPUs (Intel Xeon).", "ωB97X-D3(BJ) single points along a path, in PySCF, 2 runs (9 atoms): 139 to 158 s each on 8 vCPUs (AMD EPYC).", "ωB97X-D3(BJ) relaxation of a complex, its vibrations, and single points in four functionals, in PySCF, 3 runs (9 atoms): 230 to 449 s each on 8 vCPUs (AMD EPYC).", "CCSD(T) in a triple-zeta basis, and MP2 in that and a quadruple-zeta one, in PySCF (5 atoms): 125 s on 8 vCPUs (AMD EPYC).", "CCSD(T) in a triple-zeta basis, and MP2 in that and a quadruple-zeta one, in PySCF, 3 runs (4 to 5 atoms): 5 to 125 s each on 4 vCPUs (AMD EPYC)."]}